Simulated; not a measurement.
{"formula": "Li5NAt2", "space_group": "Immm", "property": "orbital make-up of the electronic states", "method": {"name": "r²SCAN, with Löwdin's projections of the states", "program": "our DFT code", "known_error": "In our tests on 61 crystals, our DFT code and VASP agreed within 0.05 eV on a centre and 1 point on a share nine times in ten, but another choice of orbitals often changes a share by 10 to 60% of itself, and typically moves a centre by 0.1 eV, or by 0.3 for an early metal's d and 0.7 for a metal's p."}, "notes": ["Our DFT code projects the states on free atoms' orbitals, made orthogonal by Löwdin's method, and our own script averages over energy, so counts and shares are approximate.", "A shell's centre is the mean energy of the middle 80% of its filled states, over all its element's atoms, and its marks are the means around their 10% and 90% points. Its count includes its share of the bonds, so a formally empty shell has one too.", "What a shell has below the lowest energy that is counted, as in the 2s bands of N, O and F, is left out, so its count can be short.", "Energies are from the valence-band top, and states are counted down to −12 eV. A shell may have gaps between its marks, so its centre is a mean and needn't be a level. Weight in a distant band can pull a mark far out, and the centre too.", "The shares of the highest filled and the lowest empty state are means over any states that are degenerate with them. Those within 0.3 eV can differ, since a flatter band nearby can outweigh that state.", "These states are calculated without spin–orbit coupling, which would split At 6p.", "The remaining notes are on the crystal's structure and ground state.", "Rough estimates, from structures that learned potentials relaxed, put some other structures of this formula higher, and DFT didn't calculate them.", "Nearly all the compounds of At from which the hull is built are copies of like elements' compounds, so a missing competing phase is likelier than usual.", "Spin–orbit coupling, left out unless a result names it, is strong in At. In our r²SCAN tests it raised four astatides' formation energies by 0.2 eV per At atom, lowered KAtF₄'s by as much, and narrowed the astatides' gaps by up to 0.9 eV.", "The gap in r²SCAN is typically 20 to 30% too narrow, by our tests."], "caution": "Some of these results are doubtful; see the notes after them.", "structure": {"cell": {"a": 4.15, "b": 6.633, "c": 12.688}, "sites": [["Li", "2a", 0, 0, 0], ["Li", "8l", 0, 0.3013, 0.3911], ["N", "2b", 0, 0.5, 0.5], ["At", "4j", 0.5, 0, 0.3306]], "relaxed_in": "r²SCAN", "starting_structure": "a guess, made by putting other elements into another crystal's structure, with its cell estimated from like compounds, by learned potentials and a fit to DFT's volumes"}, "values": {"filled_shells": {"N 2p": {"electrons_per_atom": 5.0, "centre_eV": -0.25, "lower_mark_eV": -0.6, "upper_mark_eV": -0.1}, "At 6p": {"electrons_per_atom": 5.6, "centre_eV": -2.52, "lower_mark_eV": -3.6, "upper_mark_eV": -1.4}}, "shares_within_0.3_eV_of_the_valence_band_top_percent": {"N 2p": 82, "At 6p": 7, "the rest": 12}, "shares_within_0.3_eV_of_the_conduction_band_bottom_percent": {"At 6p": 3, "N 2p": 2, "the rest": 95}, "shares_of_the_highest_filled_state_percent": {"N 2p": 82, "At 6p": 10, "the rest": 8}, "shares_of_the_lowest_empty_state_percent": {"the rest": 100}}, "ground_state": {"method": "r²SCAN", "program": "our DFT code", "energy_above_hull_meV_per_atom": 0, "magnetic_order": "none"}, "notes_on_the_results": {"notes": ["The rest of the states lies in shells that aren't named, such as most elements' outer s, or in no orbital, as between the atoms. At the conduction-band bottom it is so large that the named shells are a poor description. Most metals' empty p shells aren't projected on, so their neighbours' counts and shares take in part of that weight."]}, "run_times": {"this_property": ["Our DFT code, r²SCAN single point with density of states (8 atoms, 7×7×7 k-mesh, 14×14×14 k-mesh for the density of states): 21 s on 16 vCPUs (Intel Xeon)."]}}